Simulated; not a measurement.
{"series": "Adsorption of O2 on monoclinic ZrO₂(001)", "what_changes": "how the surface is ended", "about": "These values are gathered from the members' own records, and the series may have further members that aren't given here. A pair of members is compared in the methods that have both. The methods disagree on it if two put it in opposite orders, each by more than any stated margin, and it's otherwise too close to tell if one is within that margin. Signs are counted likewise. A percentage is null where the mean size is within the margin. Agreement between methods doesn't show that they're right.", "quantities": [{"quantity": "adsorption energy, in eV", "methods_and_checks": ["Plane-wave PAW DFT, with one adsorbate in a periodic slab's cell. A learned potential proposed the poses, r²SCAN+rVV10 relaxed the best, and the other functionals took its lowest structure, which they relaxed again on metals and left as it was elsewhere, so another form may be lower in them. Each value is for the lowest structure found in which the adsorbate stays whole, counted from the clean slab and the free adsorbate, and is negative for binding. A member that reacted in every start, or in effect in its lowest structure, is missing. Reactions weren't searched for and no barrier was calculated, so a member with no remark on a lower product may be only metastable too. Members can also differ in their cell, as each one's coverage shows, and unlike surfaces in their slab's thickness and in how fully they're ended."], "members": [{"member": "bare monoclinic ZrO₂(001)", "note": "0.9 per nm²; O bonded to the surface's Zr at 2.63 Å; counted from a metastable form of the clean slab; its class is unchecked against measurements", "r²SCAN+rVV10": -0.3, "rev-vdW-DF2": -0.2, "RPBE-D3": -0.03, "HSE06-D3": -0.17, "ωB97M-V": -0.25}, {"member": "fluorinated monoclinic ZrO₂(001), with 7.5 bridging F per nm²", "note": "0.9 per nm²; O bonded to the surface's Zr at 2.69 Å; its class is unchecked against measurements", "r²SCAN+rVV10": -0.28, "rev-vdW-DF2": -0.19, "RPBE-D3": -0.08, "HSE06-D3": -0.18, "ωB97M-V": -0.26}, {"member": "hydroxylated monoclinic ZrO₂(001), with 7.5 bridging OH per nm²", "note": "0.9 per nm²; O partly bonded to the surface's Zr at 3.02 Å; its class is unchecked against measurements", "r²SCAN+rVV10": -0.22, "rev-vdW-DF2": -0.14, "RPBE-D3": -0.09, "HSE06-D3": -0.14, "ωB97M-V": -0.19}], "agreement": {"margin": 0.05, "all methods": {"on_each_member's_sign": {"agree": 2, "disagree": 0, "too_close_to_tell": 1}, "on_each_pair's_order": {"agree": 0, "disagree": 1, "too_close_to_tell": 2}}, "rev-vdW-DF2 against r²SCAN+rVV10": {"on_each_member's_sign": {"agree": 3, "disagree": 0}, "on_each_pair's_order": {"agree": 1, "disagree": 0, "too_close_to_tell": 2}, "mean_difference": 0.09, "mean_absolute_difference_as_percent_of_the_mean_size": 33.8, "mean_absolute_difference_in_changes_between_members_as_percent_of_their_mean_size": 25.0}, "RPBE-D3 against r²SCAN+rVV10": {"on_each_member's_sign": {"agree": 2, "disagree": 0, "too_close_to_tell": 1}, "on_each_pair's_order": {"agree": 0, "disagree": 1, "too_close_to_tell": 2}, "mean_difference": 0.2, "mean_absolute_difference_as_percent_of_the_mean_size": 75.0, "mean_absolute_difference_in_changes_between_members_as_percent_of_their_mean_size": 175.0}, "HSE06-D3 against r²SCAN+rVV10": {"on_each_member's_sign": {"agree": 3, "disagree": 0}, "on_each_pair's_order": {"agree": 0, "disagree": 0, "too_close_to_tell": 3}, "mean_difference": 0.103, "mean_absolute_difference_as_percent_of_the_mean_size": 38.8, "mean_absolute_difference_in_changes_between_members_as_percent_of_their_mean_size": 62.5}, "ωB97M-V against r²SCAN+rVV10": {"on_each_member's_sign": {"agree": 3, "disagree": 0}, "on_each_pair's_order": {"agree": 2, "disagree": 0, "too_close_to_tell": 1}, "mean_difference": 0.0333, "mean_absolute_difference_as_percent_of_the_mean_size": 12.5, "mean_absolute_difference_in_changes_between_members_as_percent_of_their_mean_size": 37.5}}}]}